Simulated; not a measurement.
{"reaction": "Ir(hfac)(CO) + SiH2Cl2 → IrH(SiHCl2)(hfac)(CO)", "what": "Oxidative addition in the gas: the metal inserts into the Si–H bond of SiH2Cl2.", "abbreviations": {"hfac": "hexafluoroacetylacetonate, C5HO2F6"}, "about": "One reaction of two uncharged molecules in the gas. The first is a precursor for atomic layer or chemical vapour deposition, a fragment of one or the product of its earlier exchanges, and the other a co-reactant, etchant, by-product or radical that it may meet. Such reactions run where doses overlap, and are only analogues of those on a surface. The reaction was listed by rule, so the same pair may react faster in another way, and its molecules may never have been made. Each is taken as a monomer, though some, such as BH3 and many of Al's, dimerise. Formulas show which atoms are joined, and no multiple bonds.", "method": {"program": "PySCF 2.15.1, in Gaussian basis sets with density fitting. Elements beyond Kr have scalar-relativistic core potentials, and lighter ones no relativity.", "search": "The learned potential OrbMol-v2 searched each molecule's shapes, conformers and spins. It sought the path from random guesses with the bonds half made, and by drawing the free molecules together, and followed each saddle down on both sides. Isomers of one complex are taken to interconvert freely.", "structures": "The lowest few forms of each molecule and the lowest path's saddles were relaxed in ωB97X-D3(BJ), in def2-TZVP with def2-SVP on C and H. So were that path's intermediates, and the reactants' complex and the deepest one where the potential binds them by over 34 kJ/mol, in one whole spin. That functional also gave the harmonic vibrations (by finite differences), the dipoles, the Mayer bond orders and the Hirshfeld charges, whose free atoms are spherical, spin-restricted Hartree–Fock ones.", "energies": "Single points on those structures in def2-TZVPD, with no counterpoise correction. ωB97M-V is the main method, and each molecule has the spin that is lowest in it. Open shells are unrestricted, and so is a singlet saddle, pair's complex or molecule with a partly filled d shell, where ωB97X-D3(BJ) finds that lower. Those states were tested for stability only in that functional, from which the others start. The d⁰ molecules of Cr, Ru and Os were tested too, unless a doubt says otherwise, but are taken as open shells only where all four functionals prefer that by 8 kJ/mol or more, since exact exchange favours it. Other singlet molecules are restricted and untested. r²SCAN has no exact exchange, and usually puts barriers too low. Spin–orbit coupling is left out, but for the levels of free O, OH and halogen atoms, which are from separate first-order PBE0 runs in our DFT code.", "thermal_terms": "Ideal gases at 1 bar, of rigid rotors with unscaled harmonic vibrations, each in one conformer. The entropy of modes under about 100 cm⁻¹ is damped by Grimme's formula. All the methods share these terms.", "rates": "Transition-state theory from the free reactants over each saddle, with Eckart's tunnelling. That is in series with their meeting, as hard spheres 5 Å across, and with the products' parting, by detailed balance with such a meeting (or for a single product, with its falling apart at kT/h). They're forward rates, in the limit of high pressure, with any complex in a steady state. An error of 10 kJ/mol changes one eightfold at 300 °C. The shared entropies' error can be tenfold too, and isn't in the spread."}, "known_errors": ["Against measurements on small molecules, ωB97M-V missed three of our five marks. Its reaction enthalpies are off by 7 kJ/mol on average (8%) in 27 cases with no transition metal, which passed, and by 20 (24%) in 14 with one, which missed. Its 16 rates of abstraction are off threefold on average, which passed. Its 12 other rates are off twentyfold, and their changes between like cases by 106%, which missed. The worst are its only two of transition metals: Ti(NMe2)4 with NH3 is ten million times too slow, for no known reason, and Fe(CO)4 with H2, which changes spin, 20,000 times too fast. Its 20 activation energies are off by 7 kJ/mol (42%), which missed. In that order CCSD(T), which lacks that Ti case, is off by 6%, 16%, elevenfold, eightfold and 21%. Four more cases have no calculated rate. Nearly all the rates are of silanes and germanes, and none is of Mo, W, Ru, Rh or Ir, nor of an exchange between centres, a silylation, an addition to an oxo or a transfer of O.", "In 47 random cases with a rate, most of them small, a separate search from other random starts gave one over ten times higher in 1 (2%), by 300,000 times, and over ten times lower in 2.", "DFT refines only the potential's lowest saddle for a stage, unless that fails. "], "molecules": {"Ir(hfac)(CO)": {"spin": "singlet", "charges_e": ["Ir +0.16"], "dipole_D": 1.16, "symmetry_number": 1}, "SiH2Cl2": {"spin": "singlet", "reacting_bonds": ["Si–H 1.47 Å, order 0.94"], "charges_e": ["Si +0.35"], "dipole_D": 1.23, "symmetry_number": 2}, "IrH(SiHCl2)(hfac)(CO)": {"spin": "singlet", "reacting_bonds": ["Ir–Si 2.26 Å, order 1.08", "Ir–H 1.57 Å, order 0.84"], "charges_e": ["Ir +0.15"], "dipole_D": 1.69, "symmetry_number": 1}}, "the_parted_bond_in_the_product": "Si–H 2.40 Å, order 0.12", "reaction_enthalpy_at_298_K_kJ_mol": {"ωB97M-V": -268.8, "PW6B95-D3(BJ)": -260.8, "PBE0-D3(BJ)": -274.2, "r²SCAN-D4": -277.9, "range": "17.1 kJ/mol, 6% of their mean size", "signs": "agree"}, "of_which_zero_point_kJ_mol": 5.4, "reaction_entropy_at_298_K_J_mol_K": -172.5, "ωB97M-V_reaction_free_energy_at_1_bar_kJ_mol": {"100 °C": -203.5, "200 °C": -185.0, "300 °C": -166.6, "400 °C": -148.2}, "paths": [{"whole_spin": "singlet", "tries": 80, "path": "The lowest found. A lower one may exist.", "stages": [{"no_barrier": "On the potential the free reactants can fall together into the product with no barrier. ωB97X-D3(BJ) single points at 21 places on that approach, from +2 to -293 kJ/mol over those molecules in their lowest spins, show none over 4 kJ/mol, though one between two of them wouldn't show, and that functional and basis tend to bind more than ωB97M-V does."}], "lowest_complexes_found": [{"what": "the reactants' complex", "enthalpy_over_the_free_reactants_at_298_K_kJ_mol": {"ωB97M-V": -124.8, "PW6B95-D3(BJ)": -128.6, "PBE0-D3(BJ)": -134.5, "r²SCAN-D4": -134.0, "range": "9.7 kJ/mol, 7% of their mean size", "signs": "agree"}, "entropy_at_298_K_J_mol_K": -171.3, "parting": ["Si–H 1.48 Å, order 0.91"], "forming": ["Ir–Si 2.52 Å, order 0.61", "Ir–H 2.84 Å, order 0.03"], "other_bonds_between_the_two": ["Ir–Cl 2.34 Å, order 0.57"], "charge_on_the_first_reactants_atoms_e": 0.0}]}], "rates": {"no_saddle": "The methods enter only by the reaction's free energy, so their agreement says nothing of the rate's error.", "°C": [100, 200, 300, 400], "log10_rate_constant_cm3_per_molecule_and_s": {"hard spheres": [-9.6, -9.6, -9.5, -9.5]}, "ωB97M-V_log10_chance_per_collision": [0.0, 0.0, 0.0, 0.0], "ωB97M-V_limited_at_300_°C_by": "the reactants' meeting, so this is only a ceiling, and the need to line up can make the real rate far lower"}, "doubts": ["A single product has to lose its energy in collisions, so at a reactor's low pressure the rate can be far lower, or the product may fall apart in another way."], "run_times": ["search over shapes, conformers and spins, with the learned potential OrbMol-v2, 3 runs (5 to 22 atoms): 13 to 154 s each on 4 vCPUs (AMD EPYC, Intel Xeon).", "ωB97X-D3(BJ) relaxations and vibrations, and single points in four functionals, in PySCF (17 atoms): 5,385 s on 16 vCPUs (Intel Xeon).", "ωB97X-D3(BJ) relaxations and vibrations, and single points in four functionals, in PySCF (5 atoms): 66 s on 4 vCPUs (AMD EPYC).", "ωB97X-D3(BJ) relaxations and vibrations, and single points in four functionals, in PySCF (22 atoms): 7,891 s on 32 vCPUs (Intel Xeon).", "search for a reaction's path, with the learned potential OrbMol-v2 (22 atoms): 871 s on 16 vCPUs (AMD EPYC).", "ωB97X-D3(BJ) single points along a path, in PySCF (22 atoms): 4,193 s on 32 vCPUs (AMD EPYC).", "ωB97X-D3(BJ) relaxation of a complex, its vibrations, and single points in four functionals, in PySCF (22 atoms): 6,667 s on 32 vCPUs (AMD EPYC)."]}